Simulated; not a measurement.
{"formula": "SrPdAl3", "space_group": "Cmcm", "property": "orbital make-up of the electronic states", "method": {"name": "r²SCAN, with Löwdin's projections of the states", "program": "our DFT code", "known_error": "In our tests on 61 crystals, our DFT code and VASP agreed within 0.05 eV on a centre and 1 point on a share nine times in ten, but another choice of orbitals often changes a share by 10 to 60% of itself, and typically moves a centre by 0.1 eV, or by 0.3 for an early metal's d and 0.7 for a metal's p."}, "notes": ["Our DFT code projects the states on free atoms' orbitals, made orthogonal by Löwdin's method, and our own script averages over energy, so counts and shares are approximate.", "A shell's centre is the mean energy of the middle 80% of its filled states, over all its element's atoms, and its marks are the means around their 10% and 90% points. Its count includes its share of the bonds, so a formally empty shell has one too.", "Energies are from the Fermi level, and states are counted down to −12 eV, or −17 for Al 3p. A shell may have gaps between its marks, so its centre is a mean and needn't be a level. Weight in a distant band can pull a mark far out, and the centre too.", "Densities of states are of both spins, and are converged to about 5%, except beside narrow peaks and in dips. Those at the Fermi level are averaged over about 0.1 eV, so beside a steep edge they take in its tail.", "The rest of the states lies in shells that aren't named, such as most elements' outer s, or in no orbital, as between the atoms. Most metals' empty p shells aren't projected on, so their neighbours' counts and shares take in part of that weight.", "The empty d shell of Sr is projected on for the shares, and not for the counts.", "The d shell of Sr is wide enough to take in part of the neighbours' states, so its weight at the Fermi level can be too high."], "values": {"filled_shells": {"Pd 4d": {"electrons_per_atom": 9.4, "centre_eV": -3.5, "lower_mark_eV": -4.5, "upper_mark_eV": -2.3}, "Al 3p": {"electrons_per_atom": 2.3, "centre_eV": -2.63, "lower_mark_eV": -6.3, "upper_mark_eV": -0.5}}, "states_at_the_fermi_level_per_eV_per_atom": 0.28, "mean_states_per_eV_per_atom_in_ranges_from_the_fermi_level": {"−1.5 to 0 eV": 0.49, "−0.3 to 0 eV": 0.37, "0 to 0.3 eV": 0.26, "0 to 1.5 eV": 0.31}, "shares_at_the_fermi_level_percent": {"Al 3p": 55, "Sr 4d": 23, "Pd 4d": 10, "the rest": 13}, "states_at_the_fermi_level_per_eV_per_atom_of_its_element": {"Sr 4d": 0.32, "Pd 4d": 0.14, "Al 3p": 0.26}}, "structure": {"cell": {"a": 6.46, "b": 10.621, "c": 6.037}, "sites": [["Sr", "4c", 0, 0.2356, 0.25], ["Pd", "4c", 0, 0.9, 0.25], ["Al", "4c", 0, 0.663, 0.25], ["Al", "8e", 0.2756, 0, 0]], "relaxed_in": "r²SCAN", "starting_structure": "a guess, made by putting other elements into another crystal's structure, and relaxing or resizing it with learned potentials"}, "ground_state": {"method": "r²SCAN", "program": "our DFT code", "energy_above_hull_meV_per_atom": 13, "magnetic_order": "none"}, "notes_on_the_results": {"notes": ["Within 1.5 eV of the Fermi level the density of states, per eV and atom and averaged over about 0.1 eV, is highest (0.59) at −0.70 eV. It stays above half of that from −2.08 to −0.03 eV, which reaches beyond those 1.5 eV. Within 1.5 eV of the Fermi level it is lowest (0.26) at +0.20 eV."]}, "run_times": {"this_property": ["Our DFT code, r²SCAN single point with density of states, 2 runs (10 atoms, 294 k-points, 1,584-point k-mesh for the density of states): 16 to 18 s each on 16 vCPUs (AMD EPYC).", "Of these, the runs added for the analysis of the shells (methods run: r²SCAN) used 4.3 vCPU-minutes.", "Of these, the runs added for the analysis of the Fermi level (methods run: r²SCAN) used 4.8 vCPU-minutes.", "A calculation may also rest on runs that weren't added for it."]}}